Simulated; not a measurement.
{"material": "Pmmn CuTe(001) on Pmc2₁ InGaN₂(010) [wurtzite (10-10)]", "family": "metals on semiconductors and insulators", "design": {"substrate": "InGaN2", "film": "CuTe", "fit": 1}, "method": "One abrupt interface between two stoichiometric slabs in vacuum, at 0 K, with the film strained to the substrate. Indices are on the axes of each space group's standard setting. Each crystal was relaxed beforehand in r²SCAN+rVV10 in VASP. The learned potential PET-MAD ranked its faces and endings, and with D3 chose the arrangement, and but for magnetic metals and some other magnets set the film's thinning and inner displacements and each slab's far face, which DFT holds as they are. r²SCAN+rVV10 in our DFT code (PAW, 480 eV, dipole correction) relaxed up to 6 Å on each side of the interface, and the same atoms of each slab alone, for up to three pairs of endings. The values are those of the pair with the highest work of separation less the cost of its two cuts, which is the potential's less what the bare slabs gain in DFT. Band edges are those of the unstrained bulk crystals in HSE06, plus any spin–orbit shift from r²SCAN in VASP, lined up by the atoms' potentials in each slab's middle, and followed to the interface along any field there.", "check_against_measurements": {"summary": "The barriers were compared with published measurements on 249 pairs, whatever face was measured and with a pair's two barriers related by its measured gap, and were 0.45 eV off for electrons and 0.53 for holes (root mean square), with the largest misses on wide gaps. Their differences between two substrates under one metal beat predicting none, though for electrons only narrowly without the gaps of over 5 eV, but those between two metals on one substrate didn't: they were 0.44 eV off against 0.38, though 70% of those measured at 0.2 eV or more had the right sign. The works were compared with those of 62 pairs, mostly from liquid drops on ceramics or glass and then raised by 28% (the median by which the solid metals' calculated surface energies exceed their liquids' measured surface tensions), and were 0.76 J/m² too high on average, most of all on nitrides, SiC and diamond, and their differences were worse than predicting none (1.04 against 0.54 J/m²). The dipole is unchecked. Where two metals' barriers were calculated to differ by 0.65 eV or more, the measured difference was typically a third of that, so a ranking of metals is the calculation's, and may not hold in real contacts. The 25 electron barriers that were calculated at 0.6 eV or less, with 1.5 eV or more for holes, were 0.5 eV too low on average. About a fifth of the library was added after this comparison: most of its magnets, ordered alloys and semimetals, every crystal of over 24 atoms, and those with Pr, Nd or a noble gas. Eleven electron barriers with those metals, seven of them Cr's, were then 0.77 eV off, or 0.43 without Cr on BN, which was 2.2 eV too low. Three more were stopped unfinished.", "properties": {"electron barrier": {"bar": "missed, with an error in a change of substrate of 0.63 eV, against a bar of 0.40 and 1.31 for predicting no change", "least_change_taken_as_resolved": "0.65 eV"}, "hole barrier": {"bar": "missed, with an error in a change of substrate of 0.80 eV, against a bar of 0.40 and 1.71 for predicting no change", "least_change_taken_as_resolved": "0.8 eV"}}, "failed": {"a barrier's change between two metals on one substrate": "an error of 0.44 eV, against a bar of 0.40 and 0.38 for predicting no change", "work of separation": "an error in a change of 1.04 J/m², against a bar of 0.45 and 0.54 for predicting no change"}}, "warnings": ["Under this face, InGaN₂'s ordered cell has planes with unlike shares of In and Ga, where a random alloy's are alike. So its bare levels and the values belong to this ordering and ending, and needn't be the alloy's.", "InGaN₂ is a small ordered cell, which stands for a crystal whose mixed atoms are usually disordered. Its gap and band edges may differ from a random one's by a few tenths of an eV.", "Nothing tests how far the two crystals would react in time, or whether this interface could be grown. Other faces, endings or oxygen contents can give very different values."], "caution": "Some of these results are doubtful; see the notes after them.", "substrate": {"formula": "InGaN2", "space_group": "Pmc2_1", "lattice_lengths_A": [3.341, 5.848, 5.45], "face": "(010)", "cells_in_the_ending": 1, "outer_planes_before_relaxing": "InN, GaN at 1.0 Å, GaN at 2.8 Å", "on_the_relaxed_bare_face": "each element's outermost atom lies at a depth of 0.0 Å for N, 0.2 Å for In and 0.8 Å for Ga", "hse06_gap_eV": 1.59, "r2scan_rvv10_gap_without_spin_orbit_coupling_eV": 0.82, "spin_orbit_coupling_included": true, "bare_ionisation_energy_eV": 5.82, "bare_electron_affinity_eV": 4.23}, "film": {"formula": "CuTe", "space_group": "Pmmn", "lattice_lengths_A": [3.195, 3.984, 7.101], "face": "(001)", "cells_in_the_ending": 1, "outer_planes_before_relaxing": "Te, Cu at 1.7 Å, Cu at 2.2 Å", "on_the_relaxed_bare_face": "each element's outermost atom lies at a depth of 0.0 Å for Te and 1.6 Å for Cu", "note": "The lattice lengths are the unstrained crystal's, and the bare levels the strained film's.", "bare_work_function_eV": 4.92}, "fit": "4 cells of CuTe(001) on 3 of InGaN₂(010), with [100] along [100], in 54.6 Å² and 128 atoms; the film is strained by +4.6% and +2.6% in the plane and −4.5% along its normal", "values": {"electron_barrier_eV": 0.69, "hole_barrier_eV": 0.9, "work_of_separation_J_per_m2": 0.54, "shortest_distance_across_A": 2.74, "interface_dipole_eV": -0.0}, "standard_errors": {}, "definitions": {"electron_barrier_eV": "The substrate's conduction edge less the Fermi level.", "hole_barrier_eV": "The Fermi level less the substrate's valence edge.", "work_of_separation_J_per_m2": "The energy to part the interface into two relaxed slabs, with the film still strained.", "shortest_distance_across_A": "The shortest distance between an atom of the substrate and one of the film.", "interface_dipole_eV": "How far joining raises the film's levels against the substrate's, from where a common vacuum level puts them."}, "search": ["the learned potential PET-MAD, with D3's dispersion, relaxed 32 placings of 2 pairs of endings, and has a work of separation of 0.63 J/m² for this one", "InGaN₂ ends, before relaxing and in one cell of its face, in InN, GaN at 1.0 Å, GaN at 2.8 Å", "CuTe ends, before relaxing and in one cell of its face, in Te, Cu at 1.7 Å, Cu at 2.2 Å", "InGaN₂'s indices are on its ordered cell's axes, and its (010) is the (10-10) face of its parent wurtzite"], "other_endings": ["in the same DFT with InGaN₂ ending in GaN, InN at 1.0 Å, which ranks 0.17 J/m² behind: electron barrier 0.41 eV, hole barrier 1.18 eV, dipole −0.46 eV and work of separation 0.42 J/m², with a bare ionisation energy of 6.56 eV for InGaN₂ and Te–N nearest across (its joined cell's furthest atom, of Te, moved 0.55 Å)"], "bonding": "shortest distance across 2.74 Å (Te–N, the film's atom first); contacts within 1.17 times their covalent radii and 0.7 Å of both atoms' shortest: Te–In 5.5 per nm² at 2.92–3.16 Å", "structure": {"cell_A": [[3.341, 0.0, 0.0], [0.0, 16.349, 0.0], [0.0, 0.0, 48.0]], "symbols": "In N Ga N N Ga N In In N Ga N N Ga N In In N Ga N N Ga N In In N Ga N N Ga N In In N Ga N N Ga N In In N Ga N N Ga N In In N Ga N N Ga N In In N Ga N N Ga N In In N Ga N N Ga N In In N Ga N N Ga N In In N Ga N N Ga N In In N Ga N N Ga N In Te Cu Cu Te Te Cu Cu Te Te Cu Cu Te Te Cu Cu Te Te Cu Cu Te Te Cu Cu Te Te Cu Cu Te Te Cu Cu Te", "substrate_atoms": 96, "positions_from_the_learned_potential_A": [[3.34, 5.25, 7.11], [0.0, 3.22, 6.88], [1.67, 2.71, 7.72], [1.67, 0.78, 7.92], [1.67, 3.5, 9.57], [1.67, 5.43, 9.74], [0.0, 0.57, 10.6], [0.0, 2.74, 10.64], [0.0, 5.45, 12.68], [0.0, 3.28, 12.74], [1.67, 2.72, 13.65], [1.67, 0.77, 13.75], [1.67, 3.5, 15.43], [1.67, 5.44, 15.53], [0.0, 0.55, 16.44], [0.0, 2.72, 16.5], [0.0, 5.45, 18.53], [0.0, 3.28, 18.59], [1.67, 2.72, 19.5], [1.67, 0.77, 19.6], [1.67, 3.5, 21.28], [1.67, 5.44, 21.38], [0.0, 0.55, 22.29], [0.0, 2.72, 22.35], [3.34, 5.47, 24.38], [3.34, 3.3, 24.44], [1.67, 2.73, 25.32], [1.66, 0.79, 25.41], [1.66, 3.53, 27.13], [1.66, 5.48, 27.28], [3.32, 0.51, 28.04], [3.33, 2.58, 28.05], [3.34, 10.7, 7.11], [0.0, 8.67, 6.88], [1.67, 8.16, 7.72], [1.67, 6.23, 7.92], [1.67, 8.95, 9.57], [1.67, 10.88, 9.74], [0.0, 6.02, 10.6], [0.0, 8.19, 10.64], [0.0, 10.9, 12.68], [0.0, 8.73, 12.74], [1.67, 8.17, 13.65], [1.67, 6.22, 13.75], [1.67, 8.95, 15.43], [1.67, 10.89, 15.53], [0.0, 6.0, 16.44], [0.0, 8.17, 16.5], [0.0, 10.9, 18.53], [0.0, 8.73, 18.59], [1.67, 8.17, 19.5], [1.67, 6.22, 19.6], [1.67, 8.95, 21.28], [1.67, 10.89, 21.38], [0.0, 6.0, 22.29], [0.0, 8.17, 22.35], [0.0, 10.9, 24.37], [0.01, 8.73, 24.44], [1.68, 8.17, 25.33], [1.67, 6.24, 25.45], [1.68, 8.99, 27.12], [1.68, 10.94, 27.24], [3.32, 6.06, 28.09], [0.01, 8.16, 28.12], [3.34, 16.15, 7.11], [0.0, 14.12, 6.88], [1.67, 13.61, 7.72], [1.67, 11.68, 7.92], [1.67, 14.4, 9.57], [1.67, 16.33, 9.74], [0.0, 11.47, 10.6], [0.0, 13.64, 10.64], [0.0, 16.35, 12.68], [0.0, 14.18, 12.74], [1.67, 13.62, 13.65], [1.67, 11.67, 13.75], [1.67, 14.4, 15.43], [1.67, 16.34, 15.53], [0.0, 11.45, 16.44], [0.0, 13.62, 16.5], [0.0, 16.35, 18.53], [0.0, 14.18, 18.59], [1.67, 13.62, 19.5], [1.67, 11.67, 19.6], [1.67, 14.4, 21.28], [1.67, 16.34, 21.38], [0.0, 11.45, 22.29], [0.0, 13.62, 22.35], [3.33, 0.01, 24.38], [0.0, 14.18, 24.42], [1.67, 13.62, 25.3], [1.67, 11.68, 25.43], [1.67, 14.4, 27.08], [1.66, 16.35, 27.24], [0.01, 11.47, 28.1], [3.33, 13.59, 28.08], [2.19, 12.29, 41.12], [2.19, 10.24, 39.49], [0.53, 12.29, 39.04], [0.52, 10.25, 37.43], [2.12, 12.17, 34.3], [2.14, 10.17, 32.62], [0.45, 12.22, 32.24], [0.37, 10.15, 30.5], [2.19, 8.2, 41.12], [2.19, 6.16, 39.49], [0.53, 8.21, 39.04], [0.52, 6.16, 37.43], [2.18, 8.28, 34.44], [2.27, 6.16, 32.99], [0.51, 8.2, 32.4], [0.62, 6.09, 30.89], [2.19, 4.11, 41.12], [2.19, 2.07, 39.49], [0.53, 4.12, 39.04], [0.52, 2.08, 37.43], [2.26, 4.15, 34.65], [2.28, 2.13, 33.04], [0.6, 4.15, 32.63], [0.6, 2.19, 30.96], [2.19, 0.03, 41.12], [2.19, 14.33, 39.49], [0.53, 0.03, 39.04], [0.52, 14.34, 37.43], [2.18, 16.33, 34.48], [2.21, 14.3, 32.87], [0.51, 0.07, 32.46], [0.51, 14.39, 30.8]], "relaxed_positions_A": [[3.34, 5.25, 7.11], [0.0, 3.22, 6.88], [1.67, 2.71, 7.72], [1.67, 0.78, 7.92], [1.67, 3.5, 9.57], [1.67, 5.43, 9.74], [0.0, 0.57, 10.6], [0.0, 2.74, 10.64], [0.0, 5.45, 12.68], [0.0, 3.28, 12.74], [1.67, 2.72, 13.65], [1.67, 0.77, 13.75], [1.67, 3.5, 15.43], [1.67, 5.44, 15.53], [0.0, 0.55, 16.44], [0.0, 2.72, 16.5], [0.0, 5.45, 18.53], [0.0, 3.28, 18.59], [1.67, 2.72, 19.5], [1.67, 0.77, 19.6], [1.67, 3.5, 21.28], [1.67, 5.44, 21.38], [0.0, 0.55, 22.29], [0.0, 2.72, 22.35], [3.33, 5.46, 24.38], [3.33, 3.29, 24.44], [1.66, 2.71, 25.32], [1.66, 0.78, 25.42], [1.66, 3.51, 27.12], [1.64, 5.46, 27.26], [3.32, 0.49, 28.06], [3.33, 2.57, 28.02], [3.34, 10.7, 7.11], [0.0, 8.67, 6.88], [1.67, 8.16, 7.72], [1.67, 6.23, 7.92], [1.67, 8.95, 9.57], [1.67, 10.88, 9.74], [0.0, 6.02, 10.6], [0.0, 8.19, 10.64], [0.0, 10.9, 12.68], [0.0, 8.73, 12.74], [1.67, 8.17, 13.65], [1.67, 6.22, 13.75], [1.67, 8.95, 15.43], [1.67, 10.89, 15.53], [0.0, 6.0, 16.44], [0.0, 8.17, 16.5], [0.0, 10.9, 18.53], [0.0, 8.73, 18.59], [1.67, 8.17, 19.5], [1.67, 6.22, 19.6], [1.67, 8.95, 21.28], [1.67, 10.89, 21.38], [0.0, 6.0, 22.29], [0.0, 8.17, 22.35], [0.0, 10.9, 24.38], [-0.0, 8.74, 24.44], [1.67, 8.16, 25.32], [1.66, 6.23, 25.44], [1.68, 8.98, 27.12], [1.68, 10.92, 27.26], [3.31, 6.02, 28.05], [0.0, 8.1, 28.08], [3.34, 16.15, 7.11], [0.0, 14.12, 6.88], [1.67, 13.61, 7.72], [1.67, 11.68, 7.92], [1.67, 14.4, 9.57], [1.67, 16.33, 9.74], [0.0, 11.47, 10.6], [0.0, 13.64, 10.64], [0.0, 16.35, 12.68], [0.0, 14.18, 12.74], [1.67, 13.62, 13.65], [1.67, 11.67, 13.75], [1.67, 14.4, 15.43], [1.67, 16.34, 15.53], [0.0, 11.45, 16.44], [0.0, 13.62, 16.5], [0.0, 16.35, 18.53], [0.0, 14.18, 18.59], [1.67, 13.62, 19.5], [1.67, 11.67, 19.6], [1.67, 14.4, 21.28], [1.67, 16.34, 21.38], [0.0, 11.45, 22.29], [0.0, 13.62, 22.35], [3.33, 0.01, 24.38], [0.0, 14.18, 24.43], [1.67, 13.61, 25.31], [1.67, 11.67, 25.45], [1.67, 14.39, 27.09], [1.65, 16.34, 27.25], [0.01, 11.46, 28.13], [3.34, 13.58, 28.08], [2.19, 12.31, 41.44], [2.19, 10.27, 39.81], [0.53, 12.32, 39.37], [0.52, 10.28, 37.75], [2.1, 12.17, 34.34], [2.18, 10.19, 32.69], [0.45, 12.2, 32.24], [0.34, 10.11, 30.5], [2.19, 8.23, 41.44], [2.19, 6.18, 39.81], [0.53, 8.23, 39.37], [0.52, 6.19, 37.75], [2.2, 8.3, 34.53], [2.33, 6.16, 33.09], [0.52, 8.22, 32.48], [0.69, 6.14, 30.98], [2.19, 4.14, 41.44], [2.19, 2.09, 39.81], [0.53, 4.14, 39.37], [0.52, 2.1, 37.75], [2.29, 4.18, 34.75], [2.3, 2.14, 33.12], [0.62, 4.17, 32.7], [0.6, 2.23, 31.0], [2.19, 0.05, 41.44], [2.19, 14.36, 39.81], [0.53, 0.06, 39.37], [0.52, 14.36, 37.75], [2.19, 16.36, 34.56], [2.21, 14.34, 32.94], [0.51, 0.09, 32.51], [0.5, 14.39, 30.85]], "largest_force_eV_per_A": 0.025}, "notes_on_the_results": {"known_limit": "Against measurements of liquid metals on crystals with a gap, this method's works of separation did worse than predicting no change. They are those of ideal, clean faces, and can be many times the measured ones, above all on diamond, SiC and nitrides. "}, "run_times": ["structure search with the learned potential PET-MAD and D3 (128 atoms): 175 s on 16 vCPUs (Intel Xeon).", "r²SCAN+rVV10 potentials and edges of a bulk crystal in our DFT code (8 atoms): 4 s on 16 vCPUs (AMD EPYC).", "HSE06 band edges of a bulk crystal in our DFT code (8 atoms): 22 s on 16 vCPUs (AMD EPYC).", "r²SCAN+rVV10 relaxation of a slab in our DFT code, 5 runs (32 to 128 atoms): 46 to 685 s each on 16 vCPUs (AMD EPYC, Intel Xeon).", "r²SCAN+rVV10 single point of a slab in our DFT code, 5 runs (32 to 128 atoms): 29 to 323 s each on 16 vCPUs (AMD EPYC, Intel Xeon)."]}